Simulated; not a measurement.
{"formula": "Rb2Ga2O(OH)6", "space_group": "Aea2", "property": "band gap", "method": {"name": "HSE06, without phonons or spin–orbit coupling, but for the values that name the coupling", "program": "dft", "known_error": "In our tests on crystals other than halides to which it gave 4 to 6 eV, HSE06 missed 14 measured band gaps by 0.4 eV on average, nearly always too narrow, and 28 edges of absorption by as much, either way."}, "notes": ["HSE06's band edges were sought on its k-mesh, at points where the ground state's bands lie at or near their edges, and where its own levels pointed to a narrower gap. So a place that symmetry doesn't fix is usually taken from those bands, and is only rough.", "Coordinates of k are in the reciprocal axes of the conventional cell."], "values": {"band_gap_eV": 5.68, "gap_type": "indirect", "valence_top_at": "near k = (0.04, 0.71, 0.01)", "conduction_bottom_at": "Γ", "least_direct_gap_eV": 5.72, "least_direct_gap_at": "Γ", "band_gap_with_spin_orbit_eV": 5.68}, "structure": {"cell": {"a": 10.391, "b": 7.803, "c": 10.378}, "sites": [["Rb", "8b", 0.2012, 0.027, 0], ["Ga", "8b", 0.0031, 0.2092, 0.264], ["O", "4a", 0, 0, 0.1901], ["O", "8b", 0.0597, 0.2196, 0.4327], ["O", "8b", 0.1227, 0.3337, 0.1682], ["O", "8b", 0.1508, 0.1721, 0.7535], ["H", "8b", -0.0007, 0.1778, 0.4965], ["H", "8b", 0.1266, 0.453, 0.1976], ["H", "8b", 0.2245, 0.2402, 0.725]], "relaxed_in": "r²SCAN", "starting_structure": "a guess, made by putting other elements into another crystal's structure, and relaxing or resizing it with learned potentials"}, "ground_state": {"method": "r²SCAN", "program": "dft", "energy_above_hull_meV_per_atom": 0, "band_gap_eV": 4.51, "magnetic_order": "none"}, "notes_on_the_results": {"notes": ["Spin–orbit coupling doesn't change the gap in r²SCAN on this structure, and so is taken not to change HSE06's."]}, "run_times": {"this_property": ["HSE06 single point with band energies (34 atoms, 16 k-points, bands at 4 k-points): 24 s on 16 vCPUs (AMD EPYC).", "r²SCAN+SOC single point with band energies (34 atoms, 32 k-points, with a search for the band edges over many further k-points): 81 s on 16 vCPUs (AMD EPYC).", "Together these used 28 vCPU-minutes.", "Of these, the runs added for a study of the band edges with spin–orbit coupling (methods run: r²SCAN+SOC) used 22 vCPU-minutes.", "A calculation may also rest on runs that weren't added for it."]}}